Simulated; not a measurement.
{"series": "Wet etching by H₂O₂ with NH₃, as an oxidant, with 3 further water molecules: Si–GeH₃, with OH or GeH₃ on the centre", "what_changes": "the number of GeH₃ groups on the centre", "about": "These values are gathered from the members' own records, and the series may have further members that aren't given here. A pair of members is compared in the methods that have both. The methods disagree on it if two put it in opposite orders, each by more than any stated margin, and it's otherwise too close to tell if one is within that margin. Signs are counted likewise. A percentage is null where the mean size is within the margin. Agreement between methods doesn't show that they're right.", "quantities": [{"quantity": "the free-energy barrier at 25 °C, in kJ/mol, as the largest rise from the separate reactants, their complex or an intermediate", "methods_and_checks": ["Each cluster is a free molecule, whose name gives the bond that breaks after a dash, or as atoms 1 and 2 of its SMILES, and one step's rate isn't a film's etch rate. The functionals' values are def2-TZVPD single points by PySCF 2.15.1, in SMD water unless another continuum is named, on B3LYP-D4's structures, which a learned potential proposed, and with B3LYP-D4's vibrations. Any CCSD(T) is Psi4 1.11's DLPNO, with MP2's correction to the basis limit and ωB97M-V's solvation. The separate reactants are the cluster alone, and the etchant with its waters, each at 1 mol/L but for water, which is pure. Every method's barrier is along the path whose top is the lowest found by ωB97M-V, though it may start from a minimum beside that path, and every method's highest free energy is on that same path, which needn't be the lowest by the other methods. These calculations missed their check against measurements. ωB97M-V's barriers are 13 kJ/mol (17%) off on average for molecules in water, and order 49 of 53 clearly different pairs rightly, but its differences are about as far off as the measured ones are large. Against films' etch rates it's 27 kJ/mol (30%) off for Si, Ge and their compounds, and 44 (54%) too low for metals' oxides. It orders only 24 of 35 clear pairs of films rightly, and wrongly makes nitride faster than silica in dilute HF, and Ge slower than Si in H₂O₂.", "In our oxidations by peroxides, ωB97M-V is on average 14 kJ/mol (about 12% of the barrier) above CCSD(T) at 100 highest saddles whose O–O is over 1.7 Å, by up to 49, but on average level with it at 292 shorter ones. So a barrier with a long O–O is probably too high, and its choice between two mechanisms with unlike O–O lengths is unreliable.", "The products' complex is the lowest oxidised form that was found, which may lie further steps beyond the last saddle.", "The etchant's parts start together, and the cost of bringing them together from a dilute bath is left out."], "members": [{"member": "Si(OH)₃–GeH₃", "note": "Oxidation in several steps. Its zero leaves out the coming together of NH₃ and H₂O₂ from a dilute bath, whose free energy is +3 kJ/mol by ωB97M-V at 1 mol/L, from three waters round each.", "ωB97M-V": 55.5, "PBE0-D3(BJ)": 53.7, "r²SCAN-D4": 42.8, "LC-ωPBE-D3(BJ)": 81.0, "ωB97M-V in C-PCM": 57.6}, {"member": "Si(GeH₃)(OH)₂–GeH₃", "note": "Oxidation in several steps. Its zero leaves out the coming together of NH₃ and H₂O₂ from a dilute bath, whose free energy is +3 kJ/mol by ωB97M-V at 1 mol/L, from three waters round each.", "ωB97M-V": 42.7, "PBE0-D3(BJ)": 40.6, "r²SCAN-D4": 32.9, "LC-ωPBE-D3(BJ)": 62.5, "ωB97M-V in C-PCM": 42.8}, {"member": "Si(GeH₃)₂(OH)–GeH₃", "note": "Oxidation in several steps. Its zero leaves out the coming together of NH₃ and H₂O₂ from a dilute bath, whose free energy is +3 kJ/mol by ωB97M-V at 1 mol/L, from three waters round each.", "ωB97M-V": 68.7, "PBE0-D3(BJ)": 71.7, "r²SCAN-D4": 61.4, "LC-ωPBE-D3(BJ)": 83.2, "ωB97M-V in C-PCM": 73.2}, {"member": "Si(GeH₃)₃–GeH₃", "note": "Oxidation in several steps. Its zero leaves out the coming together of NH₃ and H₂O₂ from a dilute bath, whose free energy is +3 kJ/mol by ωB97M-V at 1 mol/L, from three waters round each.", "ωB97M-V": 99.3, "PBE0-D3(BJ)": 89.8, "r²SCAN-D4": 62.0, "LC-ωPBE-D3(BJ)": 125.6, "ωB97M-V in C-PCM": 99.7}], "agreement": {"margin": 4.0, "all methods": {"on_each_member's_sign": {"agree": 4, "disagree": 0}, "on_each_pair's_order": {"agree": 4, "disagree": 0, "too_close_to_tell": 2}}, "PBE0-D3(BJ) against ωB97M-V": {"on_each_member's_sign": {"agree": 4, "disagree": 0}, "on_each_pair's_order": {"agree": 6, "disagree": 0}, "mean_difference": -2.6, "mean_absolute_difference_as_percent_of_the_mean_size": 6.2, "mean_absolute_difference_in_changes_between_members_as_percent_of_their_mean_size": 20.7}, "r²SCAN-D4 against ωB97M-V": {"on_each_member's_sign": {"agree": 4, "disagree": 0}, "on_each_pair's_order": {"agree": 5, "disagree": 0, "too_close_to_tell": 1}, "mean_difference": -16.8, "mean_absolute_difference_as_percent_of_the_mean_size": 25.2, "mean_absolute_difference_in_changes_between_members_as_percent_of_their_mean_size": 50.8}, "LC-ωPBE-D3(BJ) against ωB97M-V": {"on_each_member's_sign": {"agree": 4, "disagree": 0}, "on_each_pair's_order": {"agree": 5, "disagree": 0, "too_close_to_tell": 1}, "mean_difference": 21.5, "mean_absolute_difference_as_percent_of_the_mean_size": 32.3, "mean_absolute_difference_in_changes_between_members_as_percent_of_their_mean_size": 22.5}, "ωB97M-V in C-PCM against ωB97M-V": {"on_each_member's_sign": {"agree": 4, "disagree": 0}, "on_each_pair's_order": {"agree": 6, "disagree": 0}, "mean_difference": 1.78, "mean_absolute_difference_as_percent_of_the_mean_size": 2.7, "mean_absolute_difference_in_changes_between_members_as_percent_of_their_mean_size": 8.1}}}, {"quantity": "the path's highest free energy above the separate reactants at 25 °C, in kJ/mol", "methods_and_checks": ["Each cluster is a free molecule, whose name gives the bond that breaks after a dash, or as atoms 1 and 2 of its SMILES, and one step's rate isn't a film's etch rate. The functionals' values are def2-TZVPD single points by PySCF 2.15.1, in SMD water unless another continuum is named, on B3LYP-D4's structures, which a learned potential proposed, and with B3LYP-D4's vibrations. Any CCSD(T) is Psi4 1.11's DLPNO, with MP2's correction to the basis limit and ωB97M-V's solvation. The separate reactants are the cluster alone, and the etchant with its waters, each at 1 mol/L but for water, which is pure. Every method's barrier is along the path whose top is the lowest found by ωB97M-V, though it may start from a minimum beside that path, and every method's highest free energy is on that same path, which needn't be the lowest by the other methods. These calculations missed their check against measurements. ωB97M-V's barriers are 13 kJ/mol (17%) off on average for molecules in water, and order 49 of 53 clearly different pairs rightly, but its differences are about as far off as the measured ones are large. Against films' etch rates it's 27 kJ/mol (30%) off for Si, Ge and their compounds, and 44 (54%) too low for metals' oxides. It orders only 24 of 35 clear pairs of films rightly, and wrongly makes nitride faster than silica in dilute HF, and Ge slower than Si in H₂O₂.", "In our oxidations by peroxides, ωB97M-V is on average 14 kJ/mol (about 12% of the barrier) above CCSD(T) at 100 highest saddles whose O–O is over 1.7 Å, by up to 49, but on average level with it at 292 shorter ones. So a barrier with a long O–O is probably too high, and its choice between two mechanisms with unlike O–O lengths is unreliable.", "The products' complex is the lowest oxidised form that was found, which may lie further steps beyond the last saddle.", "The etchant's parts start together, and the cost of bringing them together from a dilute bath is left out."], "members": [{"member": "Si(OH)₃–GeH₃", "ωB97M-V": 55.5, "PBE0-D3(BJ)": 53.7, "r²SCAN-D4": 42.8, "LC-ωPBE-D3(BJ)": 81.0, "ωB97M-V in C-PCM": 57.6}, {"member": "Si(GeH₃)(OH)₂–GeH₃", "ωB97M-V": 42.7, "PBE0-D3(BJ)": 40.6, "r²SCAN-D4": 32.9, "LC-ωPBE-D3(BJ)": 62.5, "ωB97M-V in C-PCM": 42.8}, {"member": "Si(GeH₃)₂(OH)–GeH₃", "ωB97M-V": 68.7, "PBE0-D3(BJ)": 71.7, "r²SCAN-D4": 61.4, "LC-ωPBE-D3(BJ)": 83.2, "ωB97M-V in C-PCM": 73.2}, {"member": "Si(GeH₃)₃–GeH₃", "ωB97M-V": 99.3, "PBE0-D3(BJ)": 89.8, "r²SCAN-D4": 62.0, "LC-ωPBE-D3(BJ)": 125.6, "ωB97M-V in C-PCM": 99.7}], "agreement": {"margin": 4.0, "all methods": {"on_each_member's_sign": {"agree": 4, "disagree": 0}, "on_each_pair's_order": {"agree": 4, "disagree": 0, "too_close_to_tell": 2}}, "PBE0-D3(BJ) against ωB97M-V": {"on_each_member's_sign": {"agree": 4, "disagree": 0}, "on_each_pair's_order": {"agree": 6, "disagree": 0}, "mean_difference": -2.6, "mean_absolute_difference_as_percent_of_the_mean_size": 6.2, "mean_absolute_difference_in_changes_between_members_as_percent_of_their_mean_size": 20.7}, "r²SCAN-D4 against ωB97M-V": {"on_each_member's_sign": {"agree": 4, "disagree": 0}, "on_each_pair's_order": {"agree": 5, "disagree": 0, "too_close_to_tell": 1}, "mean_difference": -16.8, "mean_absolute_difference_as_percent_of_the_mean_size": 25.2, "mean_absolute_difference_in_changes_between_members_as_percent_of_their_mean_size": 50.8}, "LC-ωPBE-D3(BJ) against ωB97M-V": {"on_each_member's_sign": {"agree": 4, "disagree": 0}, "on_each_pair's_order": {"agree": 5, "disagree": 0, "too_close_to_tell": 1}, "mean_difference": 21.5, "mean_absolute_difference_as_percent_of_the_mean_size": 32.3, "mean_absolute_difference_in_changes_between_members_as_percent_of_their_mean_size": 22.5}, "ωB97M-V in C-PCM against ωB97M-V": {"on_each_member's_sign": {"agree": 4, "disagree": 0}, "on_each_pair's_order": {"agree": 6, "disagree": 0}, "mean_difference": 1.78, "mean_absolute_difference_as_percent_of_the_mean_size": 2.7, "mean_absolute_difference_in_changes_between_members_as_percent_of_their_mean_size": 8.1}}}]}